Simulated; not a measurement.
{"formula": "Ca2MnPt3", "space_group": "R-3m", "property": "orbital make-up of the electronic states", "method": {"name": "r²SCAN, with Löwdin's projections of the states", "program": "our DFT code", "known_error": "In our tests on 61 crystals, our DFT code and VASP agreed within 0.05 eV on a centre and 1 point on a share nine times in ten, but another choice of orbitals often changes a share by 10 to 60% of itself, and typically moves a centre by 0.1 eV, or by 0.3 for an early metal's d and 0.7 for a metal's p."}, "notes": ["Our DFT code projects the states on free atoms' orbitals, made orthogonal by Löwdin's method, and our own script averages over energy, so counts and shares are approximate.", "A shell's centre is the mean energy of the middle 80% of its filled states, over all its element's atoms, and its marks are the means around their 10% and 90% points. Its count includes its share of the bonds, so a formally empty shell has one too.", "Energies are from the Fermi level, and states are counted down to −12 eV. A shell may have gaps between its marks, so its centre is a mean and needn't be a level. Weight in a distant band can pull a mark far out, and the centre too.", "Densities of states are of both spins, and are converged to about 5%, except beside narrow peaks and in dips. Those at the Fermi level are averaged over about 0.1 eV, so beside a steep edge they take in its tail.", "The empty d shell of Ca is projected on for the shares, and not for the counts.", "The d shell of Ca is wide enough to take in part of the neighbours' states, so its weight at the Fermi level can be too high.", "These states are calculated without spin–orbit coupling, which would split Pt 5d.", "The remaining notes are on the crystal's structure and ground state.", "r²SCAN can give a metal moments that are too large, or that the real one lacks, and can choose the wrong order."], "caution": "Some of these results are doubtful; see the notes after them.", "values": {"filled_shells": {"Mn 3d": {"electrons_per_atom": 5.5, "centre_eV": -3.11, "lower_mark_eV": -4.8, "upper_mark_eV": -1.2}, "Pt 5d": {"electrons_per_atom": 9.2, "centre_eV": -3.31, "lower_mark_eV": -5.0, "upper_mark_eV": -1.6}}, "states_at_the_fermi_level_per_eV_per_atom": 0.42, "mean_states_per_eV_per_atom_in_ranges_from_the_fermi_level": {"−1.5 to 0 eV": 0.48, "−0.3 to 0 eV": 0.5, "0 to 0.3 eV": 0.37, "0 to 1.5 eV": 0.48}, "shares_at_the_fermi_level_percent": {"Pt 5d": 24, "Ca 3d": 20, "Mn 3d": 16, "the rest": 40}, "states_at_the_fermi_level_per_eV_per_atom_of_its_element": {"Ca 3d": 0.26, "Mn 3d": 0.4, "Pt 5d": 0.2}}, "structure": {"cell": {"a": 5.585, "c": 12.476}, "sites": [["Ca", "6c", 0, 0, 0.3751], ["Mn", "3a", 0, 0, 0], ["Pt", "9d", 0.5, 0, 0.5]], "relaxed_in": "r²SCAN", "starting_structure": "a guess, made by putting other elements into another crystal's structure, and relaxing or resizing it with learned potentials"}, "ground_state": {"method": "r²SCAN", "program": "our DFT code", "energy_above_hull_meV_per_atom": 0, "magnetic_order": "antiferromagnetic"}, "notes_on_the_results": {"notes": ["Within 1.5 eV of the Fermi level the density of states, per eV and atom and averaged over about 0.1 eV, is highest (0.89) at the lower end of that range. Within 1.5 eV of the Fermi level it is lowest (0.24) at −0.90 eV.", "The rest of the states lies in shells that aren't named, such as most elements' outer s, or in no orbital, as between the atoms. At the Fermi level it is so large that the named shells are a poor description. Most metals' empty p shells aren't projected on, so their neighbours' counts and shares take in part of that weight."]}, "run_times": {"this_property": ["Our DFT code, r²SCAN single point with density of states, 2 runs (12 atoms, 8×8×8 k-mesh, 14×14×14 k-mesh for the density of states, spin-polarised): 85 to 93 s each on 16 vCPUs (AMD EPYC).", "Of these, the runs added for the analysis of the shells (methods run: r²SCAN) used 25 vCPU-minutes.", "Of these, the runs added for the analysis of the Fermi level (methods run: r²SCAN) used 23 vCPU-minutes.", "A calculation may also rest on runs that weren't added for it."]}}